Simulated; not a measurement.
{"series": "On the (110) face of a rutile dioxide, HfCl₄ converts the oxide: a metal atom leaves with Cl ligands, and the rest of the reagent stays", "what_changes": "the compound", "about": "These values are gathered from the members' own records, and the series may have further members that aren't given here. A pair of members is compared in the methods that have both. The methods disagree on it if two put it in opposite orders, each by more than any stated margin, and it's otherwise too close to tell if one is within that margin. Signs are counted likewise. A percentage is null where the mean size is within the margin. Agreement between methods doesn't show that they're right.", "quantities": [{"quantity": "the energy of the conversion, in eV", "methods_and_checks": ["A model of a step in thermal atomic layer etching. Materials and reagents are varied systematically, so this pair needn't be a known or workable etch. Each value is the energy of its equation's right side less the left, so a large positive one is a very unfavourable step. What isn't in square brackets is a gas. Each gas is the one written molecule, though some would condense or form dimers, as those of Al and Ga do strongly. A conversion counts from the free reagent and the bare surface, so it includes the binding of all that stays. The merely adsorbed reagent may lie far lower, so a negative value doesn't show that the oxide is etched. Plane-wave PAW DFT, with no zero-point terms. Learned potentials proposed the structures, r²SCAN+rVV10 converged them, and any other method is a single point on those. RPBE has no dispersion term, so can put a state that dispersion binds, as it does a large adsorbed molecule, far too high. This sort of step hasn't been checked against measurements on surfaces. With two or more ligands on the atom, one search alone can miss a far lower form. "], "members": [{"member": "SnO₂", "note": "[surface] + HfCl₄ → [converted surface] + SnCl₄. Its own record lists a doubt.", "r²SCAN+rVV10": -0.98, "HSE06-D3(BJ)": -1.18, "rev-vdW-DF2": -0.97, "RPBE": -0.93, "ωB97M-V": -1.24}, {"member": "TiO₂", "note": "[surface] + HfCl₄ → [converted surface] + TiCl₄. Its own record lists a doubt.", "r²SCAN+rVV10": -0.02, "HSE06-D3(BJ)": 0.04, "rev-vdW-DF2": 0.03, "RPBE": 0.28, "ωB97M-V": 0.03}], "agreement": {"margin": 0.03, "all methods but RPBE": {"on_each_member's_sign": {"agree": 1, "disagree": 0, "too_close_to_tell": 1}, "on_each_pair's_order": {"agree": 1, "disagree": 0}}, "all methods": {"on_each_member's_sign": {"agree": 1, "disagree": 0, "too_close_to_tell": 1}, "on_each_pair's_order": {"agree": 1, "disagree": 0}}, "HSE06-D3(BJ) against r²SCAN+rVV10": {"on_each_member's_sign": {"agree": 1, "disagree": 0, "too_close_to_tell": 1}, "on_each_pair's_order": {"agree": 1, "disagree": 0}, "mean_difference": -0.07, "mean_absolute_difference_as_percent_of_the_mean_size": 26.0, "mean_absolute_difference_in_changes_between_members_as_percent_of_their_mean_size": 27.1}, "rev-vdW-DF2 against r²SCAN+rVV10": {"on_each_member's_sign": {"agree": 1, "disagree": 0, "too_close_to_tell": 1}, "on_each_pair's_order": {"agree": 1, "disagree": 0}, "mean_difference": 0.03, "mean_absolute_difference_as_percent_of_the_mean_size": 6.0, "mean_absolute_difference_in_changes_between_members_as_percent_of_their_mean_size": 4.2}, "ωB97M-V against r²SCAN+rVV10": {"on_each_member's_sign": {"agree": 1, "disagree": 0, "too_close_to_tell": 1}, "on_each_pair's_order": {"agree": 1, "disagree": 0}, "mean_difference": -0.105, "mean_absolute_difference_as_percent_of_the_mean_size": 31.0, "mean_absolute_difference_in_changes_between_members_as_percent_of_their_mean_size": 32.3}, "RPBE against r²SCAN+rVV10": {"on_each_member's_sign": {"agree": 1, "disagree": 0, "too_close_to_tell": 1}, "on_each_pair's_order": {"agree": 1, "disagree": 0}, "mean_difference": 0.175, "mean_absolute_difference_as_percent_of_the_mean_size": 35.0, "mean_absolute_difference_in_changes_between_members_as_percent_of_their_mean_size": 26.0}}}]}